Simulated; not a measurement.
{"material": "Pm-3m ZrRh₃(100) on P6₃mc InN(10-10)", "family": "metals on semiconductors and insulators", "design": {"substrate": "InN", "film": "ZrRh3", "fit": 1}, "method": "One abrupt interface between two stoichiometric slabs in vacuum, at 0 K, with the film strained to the substrate. Indices are on the axes of each space group's standard setting. Each crystal was relaxed beforehand in r²SCAN+rVV10 in VASP. The learned potential PET-MAD ranked its faces and endings, and with D3 chose the arrangement, and but for magnetic metals and some other magnets set the film's thinning and inner displacements and each slab's far face, which DFT holds as they are. r²SCAN+rVV10 in our DFT code (PAW, 480 eV, dipole correction) relaxed up to 6 Å on each side of the interface, and the same atoms of each slab alone, for up to three pairs of endings. The values are those of the pair with the highest work of separation less the cost of its two cuts, which is the potential's less what the bare slabs gain in DFT. Band edges are those of the unstrained bulk crystals in HSE06, plus any spin–orbit shift from r²SCAN in VASP, lined up by the atoms' potentials in each slab's middle, and followed to the interface along any field there.", "check_against_measurements": {"summary": "The barriers were compared with published measurements on 249 pairs, whatever face was measured and with a pair's two barriers related by its measured gap, and were 0.45 eV off for electrons and 0.53 for holes (root mean square), with the largest misses on wide gaps. Their differences between two substrates under one metal beat predicting none, though for electrons only narrowly without the gaps of over 5 eV, but those between two metals on one substrate didn't: they were 0.44 eV off against 0.38, though 70% of those measured at 0.2 eV or more had the right sign. The works were compared with those of 62 pairs, mostly from liquid drops on ceramics or glass and then raised by 28% (the median by which the solid metals' calculated surface energies exceed their liquids' measured surface tensions), and were 0.76 J/m² too high on average, most of all on nitrides, SiC and diamond, and their differences were worse than predicting none (1.04 against 0.54 J/m²). The dipole is unchecked. Where two metals' barriers were calculated to differ by 0.65 eV or more, the measured difference was typically a third of that, so a ranking of metals is the calculation's, and may not hold in real contacts. The 25 electron barriers that were calculated at 0.6 eV or less, with 1.5 eV or more for holes, were 0.5 eV too low on average. About a fifth of the library was added after this comparison: most of its magnets, ordered alloys and semimetals, every crystal of over 24 atoms, and those with Pr, Nd or a noble gas. Eleven electron barriers with those metals, seven of them Cr's, were then 0.77 eV off, or 0.43 without Cr on BN, which was 2.2 eV too low. Three more were stopped unfinished.", "properties": {"electron barrier": {"bar": "missed, with an error in a change of substrate of 0.63 eV, against a bar of 0.40 and 1.31 for predicting no change", "least_change_taken_as_resolved": "0.65 eV"}, "hole barrier": {"bar": "missed, with an error in a change of substrate of 0.80 eV, against a bar of 0.40 and 1.71 for predicting no change", "least_change_taken_as_resolved": "0.8 eV"}}, "failed": {"a barrier's change between two metals on one substrate": "an error of 0.44 eV, against a bar of 0.40 and 0.38 for predicting no change", "work of separation": "an error in a change of 1.04 J/m², against a bar of 0.45 and 0.54 for predicting no change"}}, "known_limit": "Against measurements of liquid metals on crystals with a gap, this method's works of separation did worse than predicting no change. They are those of ideal, clean faces, and can be many times the measured ones, above all on diamond, SiC and nitrides.", "warnings": ["Nothing tests how far the two crystals would react in time, or whether this interface could be grown. Other faces, endings or oxygen contents can give very different values."], "caution": "Some of these results are doubtful; see the notes after them.", "substrate": {"formula": "InN", "space_group": "P6_3mc", "lattice_lengths_A": [3.54, 3.54, 5.723], "face": "(10-10)", "cells_in_the_ending": 1, "outer_planes_before_relaxing": "InN, InN at 1.0 Å", "on_the_relaxed_bare_face": "each element's outermost atom lies at a depth of 0.0 Å for N and 0.3 Å for In", "hse06_gap_eV": 0.68, "r2scan_rvv10_gap_without_spin_orbit_coupling_eV": 0.04, "spin_orbit_coupling_included": true, "bare_ionisation_energy_eV": 5.89, "bare_electron_affinity_eV": 5.21}, "film": {"formula": "ZrRh3", "space_group": "Pm-3m", "lattice_lengths_A": [3.922, 3.922, 3.922], "face": "(100)", "cells_in_the_ending": 1, "outer_planes_before_relaxing": "ZrRh, Rh₂ at 2.0 Å", "on_the_relaxed_bare_face": "each element's outermost atom lies at a depth of 0.0 Å for Rh and 0.1 Å for Zr", "note": "The lattice lengths are the unstrained crystal's, and the bare levels the strained film's.", "bare_work_function_eV": 4.57}, "fit": "4 cells of ZrRh₃(100) on 3 of InN(10-10), with [011] along [0001], in 60.8 Å² and 144 atoms; the film is strained by +3.2% and −4.2% in the plane and +0.8% along its normal", "values": {"electron_barrier_eV": -0.76, "hole_barrier_eV": 1.44, "work_of_separation_J_per_m2": 2.91, "shortest_distance_across_A": 2.09, "interface_dipole_eV": 0.12}, "standard_errors": {"electron_barrier_eV": 0.76, "hole_barrier_eV": 0.76, "interface_dipole_eV": 0.76}, "definitions": {"electron_barrier_eV": "The substrate's conduction edge less the Fermi level.", "hole_barrier_eV": "The Fermi level less the substrate's valence edge.", "work_of_separation_J_per_m2": "The energy to part the interface into two relaxed slabs, with the film still strained.", "shortest_distance_across_A": "The shortest distance between an atom of the substrate and one of the film.", "interface_dipole_eV": "How far joining raises the film's levels against the substrate's, from where a common vacuum level puts them.", "standard_errors": "Rough allowances for tied endings, a field in a slab, charge in r²SCAN's bands or a semimetal's gap on the k-mesh. They aren't statistical, and leave out the method's own error."}, "search": ["the learned potential PET-MAD, with D3's dispersion, relaxed 32 placings of 2 pairs of endings, and has a work of separation of 2.88 J/m² for this one", "InN ends, before relaxing and in one cell of its face, in InN, InN at 1.0 Å", "ZrRh₃ ends, before relaxing and in one cell of its face, in ZrRh, Rh₂ at 2.0 Å"], "other_endings": ["in the same DFT with ZrRh₃ ending in Rh₂, ZrRh at 2.0 Å, which ranks 0.31 J/m² behind: electron barrier −0.67 eV, hole barrier 1.35 eV, dipole +0.25 eV and work of separation 2.59 J/m², with a bare work function of 4.79 eV for ZrRh₃ and Rh–N nearest across (its joined cell's furthest atom, of N, moved 1.11 Å; less sure, for charge in r²SCAN's own bands and a negative barrier)"], "bonding": "shortest distance across 2.09 Å (Zr–N, the film's atom first); contacts within 1.17 times their covalent radii and 0.7 Å of both atoms' shortest: Zr–N 6.6 per nm² at 2.09–2.41 Å, Rh–N 3.3 per nm² at 2.27–2.38 Å, Rh–In 8.2 per nm² at 2.61–3.04 Å, Zr–In 3.3 per nm² at 2.93–2.99 Å", "structure": {"cell_A": [[0.0, 5.723, 0.0], [-10.621, 0.0, 0.0], [0.0, 0.0, 48.0]], "symbols": "In N In N In N In N In N In N In N In N In N In N In N In N In N In N In N In N In N In N In N In N In N In N In N In N In N In N In N In N In N In N In N In N In N In N In N In N In N In N In N In N In N In N In N In N In N In N In N In N Rh Rh Zr Rh Rh Rh Zr Rh Rh Rh Zr Rh Rh Rh Zr Rh Rh Rh Zr Rh Rh Rh Zr Rh Rh Rh Zr Rh Rh Rh Zr Rh Rh Rh Zr Rh Rh Rh Zr Rh Rh Rh Zr Rh Rh Rh Zr Rh", "substrate_atoms": 96, "positions_from_the_learned_potential_A": [[-5.31, 5.55, 7.09], [-5.31, 3.54, 6.8], [-7.08, 2.88, 7.73], [-7.08, 0.72, 7.81], [-3.54, 5.71, 9.91], [-3.54, 3.56, 9.85], [-5.31, 2.89, 10.86], [-5.31, 0.71, 10.87], [-5.31, 0.01, 12.92], [-5.31, 3.57, 12.92], [-7.08, 2.87, 13.94], [-7.08, 0.7, 13.94], [-3.54, 0.01, 15.99], [-3.54, 3.57, 15.99], [-5.31, 2.87, 17.01], [-5.31, 0.7, 17.01], [-5.31, 0.01, 19.05], [-5.31, 3.57, 19.05], [-7.08, 2.87, 20.07], [-7.08, 0.7, 20.07], [-3.54, 0.01, 22.12], [-3.54, 3.57, 22.12], [-5.31, 2.87, 23.14], [-5.31, 0.7, 23.14], [-5.33, 0.0, 25.17], [-5.32, 3.57, 25.16], [-7.08, 2.9, 26.16], [-7.05, 0.73, 26.27], [-3.54, 5.59, 28.22], [-3.56, 3.45, 28.08], [-5.25, 2.84, 29.22], [-5.18, 0.2, 29.8], [-1.77, 5.55, 7.09], [-1.77, 3.54, 6.8], [-3.54, 2.88, 7.73], [-3.54, 0.72, 7.81], [-0.0, 5.71, 9.91], [-0.0, 3.56, 9.85], [-1.77, 2.89, 10.86], [-1.77, 0.71, 10.87], [-1.77, 0.01, 12.92], [-1.77, 3.57, 12.92], [-3.54, 2.87, 13.94], [-3.54, 0.7, 13.94], [-0.0, 0.01, 15.99], [-0.0, 3.57, 15.99], [-1.77, 2.87, 17.01], [-1.77, 0.7, 17.01], [-1.77, 0.01, 19.05], [-1.77, 3.57, 19.05], [-3.54, 2.87, 20.07], [-3.54, 0.7, 20.07], [-0.0, 0.01, 22.12], [-0.0, 3.57, 22.12], [-1.77, 2.87, 23.14], [-1.77, 0.7, 23.14], [-1.75, 0.01, 25.17], [-1.76, 3.57, 25.17], [-3.54, 2.81, 26.06], [-3.55, 0.65, 26.24], [-0.02, 0.13, 28.34], [-0.08, 3.68, 28.23], [-1.85, 2.89, 29.26], [-1.87, 0.63, 29.51], [-8.85, 5.55, 7.09], [-8.85, 3.54, 6.8], [-0.0, 2.88, 7.73], [-0.0, 0.72, 7.81], [-7.08, 5.71, 9.91], [-7.08, 3.56, 9.85], [-8.85, 2.89, 10.86], [-8.85, 0.71, 10.87], [-8.85, 0.01, 12.92], [-8.85, 3.57, 12.92], [-10.62, 2.87, 13.94], [-10.62, 0.7, 13.94], [-7.08, 0.01, 15.99], [-7.08, 3.57, 15.99], [-8.85, 2.87, 17.01], [-8.85, 0.7, 17.01], [-8.85, 0.01, 19.05], [-8.85, 3.57, 19.05], [-10.62, 2.87, 20.07], [-10.62, 0.7, 20.07], [-7.08, 0.01, 22.12], [-7.08, 3.57, 22.12], [-8.85, 2.87, 23.14], [-8.85, 0.7, 23.14], [-8.85, 0.05, 25.21], [-8.86, 3.6, 25.19], [-0.01, 2.91, 26.19], [-0.02, 0.74, 26.27], [-7.03, 0.09, 28.34], [-7.0, 3.65, 28.16], [-8.84, 3.17, 29.22], [-8.82, 0.92, 29.22], [-10.01, 5.57, 41.2], [-2.04, 5.56, 41.2], [-0.71, 4.14, 39.33], [-0.72, 1.27, 39.35], [-10.01, 5.57, 37.38], [-2.04, 5.57, 37.38], [-0.72, 4.11, 35.39], [-0.73, 1.26, 35.41], [-10.01, 5.61, 33.46], [-2.06, 5.53, 33.39], [-0.64, 4.23, 31.61], [-0.76, 1.37, 31.46], [-4.69, 5.57, 41.2], [-7.35, 5.56, 41.2], [-6.03, 4.14, 39.33], [-6.03, 1.27, 39.35], [-4.7, 5.57, 37.38], [-7.35, 5.57, 37.38], [-6.02, 4.13, 35.4], [-6.01, 1.28, 35.42], [-4.68, 5.58, 33.42], [-7.35, 5.65, 33.46], [-6.05, 4.48, 31.51], [-5.99, 1.54, 31.45], [-2.04, 2.7, 41.2], [-4.7, 2.7, 41.2], [-3.37, 1.28, 39.33], [-3.37, 4.14, 39.35], [-2.04, 2.71, 37.38], [-4.7, 2.71, 37.38], [-3.37, 1.28, 35.44], [-3.37, 4.13, 35.4], [-2.06, 2.64, 33.44], [-4.7, 2.7, 33.47], [-3.38, 0.83, 31.2], [-3.38, 3.77, 31.44], [-7.35, 2.7, 41.2], [-10.01, 2.7, 41.2], [-8.68, 1.28, 39.33], [-8.68, 4.14, 39.35], [-7.35, 2.71, 37.38], [-10.01, 2.71, 37.38], [-8.68, 1.3, 35.45], [-8.68, 4.15, 35.4], [-7.33, 2.68, 33.45], [-10.02, 2.63, 33.43], [-8.71, 1.09, 31.33], [-8.64, 4.06, 31.67]], "relaxed_positions_A": [[-5.31, 5.55, 7.09], [-5.31, 3.54, 6.8], [-7.08, 2.88, 7.73], [-7.08, 0.72, 7.81], [-3.54, 5.71, 9.91], [-3.54, 3.56, 9.85], [-5.31, 2.89, 10.86], [-5.31, 0.71, 10.87], [-5.31, 0.01, 12.92], [-5.31, 3.57, 12.92], [-7.08, 2.87, 13.94], [-7.08, 0.7, 13.94], [-3.54, 0.01, 15.99], [-3.54, 3.57, 15.99], [-5.31, 2.87, 17.01], [-5.31, 0.7, 17.01], [-5.31, 0.01, 19.05], [-5.31, 3.57, 19.05], [-7.08, 2.87, 20.07], [-7.08, 0.7, 20.07], [-3.54, 0.01, 22.12], [-3.54, 3.57, 22.12], [-5.31, 2.87, 23.14], [-5.31, 0.7, 23.14], [-5.33, -0.0, 25.17], [-5.32, 3.57, 25.15], [-7.09, 2.9, 26.18], [-7.05, 0.73, 26.26], [-3.56, 5.62, 28.22], [-3.58, 3.48, 28.08], [-5.26, 2.86, 29.23], [-5.22, 0.23, 29.78], [-1.77, 5.55, 7.09], [-1.77, 3.54, 6.8], [-3.54, 2.88, 7.73], [-3.54, 0.72, 7.81], [-0.0, 5.71, 9.91], [-0.0, 3.56, 9.85], [-1.77, 2.89, 10.86], [-1.77, 0.71, 10.87], [-1.77, 0.01, 12.92], [-1.77, 3.57, 12.92], [-3.54, 2.87, 13.94], [-3.54, 0.7, 13.94], [0.0, 0.01, 15.99], [0.0, 3.57, 15.99], [-1.77, 2.87, 17.01], [-1.77, 0.7, 17.01], [-1.77, 0.01, 19.05], [-1.77, 3.57, 19.05], [-3.54, 2.87, 20.07], [-3.54, 0.7, 20.07], [0.0, 0.01, 22.12], [0.0, 3.57, 22.12], [-1.77, 2.87, 23.14], [-1.77, 0.7, 23.14], [-1.76, 0.02, 25.19], [-1.76, 3.58, 25.16], [-3.54, 2.83, 26.08], [-3.56, 0.67, 26.23], [-0.05, 0.15, 28.35], [-0.1, 3.7, 28.23], [-1.87, 2.96, 29.29], [-1.9, 0.71, 29.46], [-8.85, 5.55, 7.09], [-8.85, 3.54, 6.8], [0.0, 2.88, 7.73], [-0.0, 0.72, 7.81], [-7.08, 5.71, 9.91], [-7.08, 3.56, 9.85], [-8.85, 2.89, 10.86], [-8.85, 0.71, 10.87], [-8.85, 0.01, 12.92], [-8.85, 3.57, 12.92], [-10.62, 2.87, 13.94], [-10.62, 0.7, 13.94], [-7.08, 0.01, 15.99], [-7.08, 3.57, 15.99], [-8.85, 2.87, 17.01], [-8.85, 0.7, 17.01], [-8.85, 0.01, 19.05], [-8.85, 3.57, 19.05], [-10.62, 2.87, 20.07], [-10.62, 0.7, 20.07], [-7.08, 0.01, 22.12], [-7.08, 3.57, 22.12], [-8.85, 2.87, 23.14], [-8.85, 0.7, 23.14], [-8.86, 0.05, 25.22], [-8.87, 3.6, 25.18], [-0.01, 2.93, 26.22], [-0.02, 0.76, 26.26], [-7.04, 0.08, 28.33], [-7.01, 3.64, 28.18], [-8.86, 3.2, 29.25], [-8.83, 0.95, 29.19], [-9.99, 5.54, 41.23], [-2.03, 5.54, 41.23], [-0.7, 4.11, 39.36], [-0.7, 1.25, 39.38], [-10.0, 5.54, 37.41], [-2.03, 5.54, 37.41], [-0.71, 4.06, 35.4], [-0.72, 1.22, 35.45], [-9.98, 5.58, 33.47], [-2.06, 5.53, 33.41], [-0.62, 4.19, 31.71], [-0.74, 1.32, 31.45], [-4.68, 5.54, 41.23], [-7.34, 5.54, 41.23], [-6.01, 4.11, 39.36], [-6.01, 1.25, 39.38], [-4.69, 5.54, 37.41], [-7.34, 5.54, 37.41], [-6.02, 4.11, 35.42], [-6.0, 1.26, 35.47], [-4.67, 5.56, 33.46], [-7.33, 5.66, 33.47], [-6.02, 4.56, 31.48], [-5.95, 1.56, 31.46], [-2.03, 2.68, 41.23], [-4.68, 2.68, 41.23], [-3.36, 1.25, 39.36], [-3.36, 4.11, 39.38], [-2.03, 2.68, 37.41], [-4.69, 2.68, 37.41], [-3.35, 1.27, 35.47], [-3.35, 4.12, 35.43], [-2.06, 2.6, 33.46], [-4.69, 2.69, 33.51], [-3.33, 0.77, 31.18], [-3.4, 3.75, 31.46], [-7.34, 2.68, 41.23], [-9.99, 2.68, 41.23], [-8.67, 1.25, 39.36], [-8.67, 4.11, 39.38], [-7.34, 2.68, 37.41], [-10.0, 2.68, 37.41], [-8.67, 1.28, 35.48], [-8.67, 4.13, 35.44], [-7.31, 2.65, 33.5], [-10.0, 2.58, 33.46], [-8.7, 1.01, 31.28], [-8.59, 4.01, 31.73]], "largest_force_eV_per_A": 0.057}, "notes_on_the_results": {"warnings": ["r²SCAN all but closes InN's gap, so its edges are less sure.", "The Fermi level has reached r²SCAN's own conduction band, whose carriers hold it back, so the barriers are less sure. The edges are read just behind the relaxed atoms.", "A negative barrier's size isn't reliable, since the edges were corrected after the charge had settled, and the k-mesh misses the band's extremum. It means that there is little or no barrier, and that the other is about the gap."]}, "run_times": ["structure search with the learned potential PET-MAD and D3 (144 atoms): 326 s on 16 vCPUs (AMD EPYC).", "r²SCAN+rVV10 potentials and edges of a bulk crystal in our DFT code (4 atoms): 4 s on 16 vCPUs (AMD EPYC).", "HSE06 band edges of a bulk crystal in our DFT code (4 atoms): 6 s on 16 vCPUs (AMD EPYC).", "r²SCAN+rVV10 relaxation of a slab in our DFT code, 5 runs (48 to 144 atoms): 47 to 590 s each on 16 vCPUs (AMD EPYC, Intel Xeon).", "r²SCAN+rVV10 single point of a slab in our DFT code, 2 runs (144 atoms): 186 to 230 s each on 60 vCPUs (AMD EPYC, Intel Xeon).", "r²SCAN+rVV10 single point of a slab in our DFT code, 3 runs (48 to 96 atoms): 38 to 186 s each on 16 vCPUs (Intel Xeon)."]}